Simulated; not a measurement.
{"property": "local vibrational modes of a defect", "host": "Hf₀.₅Zr₀.₅O₂ in hafnia's polar orthorhombic form, with Hf and Zr in alternate (001) planes", "formula": "HfZrO4", "defect": "an interstitial N", "symbol": "N_i", "charge": "0", "space_group_of_the_host": "Pc", "series": ["Local modes of an interstitial atom in Hf₀.₅Zr₀.₅O₂ in hafnia's polar orthorhombic form, with Hf and Zr in alternate (001) planes", "Local modes of N_i in Hf₀.₅Zr₀.₅O₂ in hafnia's polar orthorhombic form, with Hf and Zr in alternate (001) planes, by charge", "Local modes of N_i(0) across hosts"], "method": "Every value is calculated by DFT, and not measured, in the plane-wave PAW program VASP 6.6.1, and is in the meta-GGA r²SCAN unless it's under another method's name. The cell has 96 sites, on the lattice of r²SCAN in our DFT code, with one mean-value k-point, a cutoff of 500 eV and the PAW files Hf_sv_GW, N_GW_new, O_GW_new and Zr_sv_GW. Each run began with a rough one in PBEsol. The form and spin that it starts from were the lowest at this charge in HSE06, in a search of many sites, shapes and spins in our DFT code, in which this charge is stable for some Fermi levels. That leaves out states whose carrier spreads into the host's bands. Such a search misses a lower form in about 4% of cases. r²SCAN relaxed that start, and moved the light atom (N#1) by ±0.02 Å along three axes. The other force constants began as the perfect supercell's in r²SCAN, with guessed springs for new bonds. Those that a local mode needs were then calculated, by further moves along it, until at least 95% of it lay along calculated moves. That analysis is by our own code. To compare methods, the screened hybrid HSE06 and the GGAs PBEsol and RPBE were each set to relax the defect in that cell, and to move it there along the highest of those modes, up to three (only the highest of a degenerate set), allowing for a small change in their shape. All keep that one lattice. Each method's own would change its values. There is no dispersion term, spin–orbit coupling, temperature or zero-point expansion of the lattice.", "lab_check": "For modes of heavier atoms, r²SCAN passed a check against 45 measured lines in semiconductors, with none in an oxide. It found no mode for one. Its harmonic values of the rest were 2.0% off on average and 9% at worst, and its changes between defects in one host were 8% off, with the right sign in 269 of the 270 that were over 3%. HSE06 was about 2% off, and PBEsol and RPBE 3 to 4% too low. Over both H and heavier atoms, 45 isotope shifts were 4.6% off. Most of the measured lines were read in abstracts, reviews and tables, and no mode in a gap of the host's bands was among them.", "known_error": "In 95 defects in oxides, nitrides and other crystals with wide gaps, a cell of about twice this size changed local modes by 0.5% on average and 2.6% at most, but for one that relaxed otherwise. A 2×2×2 k-mesh changed those of about 120 defects by 0.2% on average and 3% at most. Harder PAW files at 950 eV changed 115 defects' modes by 0.5% on average and 7% at most. Moving every atom changed three defects' by at most 0.2%. A mode near a band's edge can count as local in one cell and not in another, and one can be missed if it's weakly localised, above all in a gap, or if it lies mostly on a displaced neighbour. Under 1,000 cm⁻¹ HSE06's values, which come from its forces, are now and then rough. ", "definitions": "A local mode here lies outside the perfect crystal's phonon bands (over 1% above their top, or in a gap and 2.5% clear of them), and has at least 30% of its kinetic energy on the light atoms and their neighbours. The defect's other atoms may have modes of their own, which are given apart, and only where they were calculated and lie over 2% above the bands. The point group is that of the atoms within about 3 Å of the defect, to 0.05 Å. Modes that it makes degenerate are given as one, at their mean, since the cell's shape and its k-points can split them, and can lower the point group too. Wavenumbers are harmonic unless they're called anharmonic, and are for each element's commonest isotope. Whether a mode shows in infrared absorption or Raman scattering isn't calculated. A light atom's force constants and own wavenumbers are with every other atom held, along its three principal axes, and aren't lines of a spectrum. Its quartiles are those of the wavenumbers among which its kinetic energy along that axis is shared once all atoms move. Inside the host's bands these are rough, since they rest mostly on the perfect crystal's force constants, and are no sharp lines. A small v is a vacancy.", "structure_in_r²SCAN": {"shape": "One N lies 0.66 Å from a 3-fold site of O, with 1 O at 1.35 Å, 1 Hf at 2.11 Å and 2 Zr at 2.12 to 2.87 Å. Of the host's other atoms, these have drawn together: O–Hf from 3.44 to 2.68 Å. Of the host's other atoms, these have drawn apart: Hf–O from 2.13 to 3.01 Å.", "point_group": "C1", "atoms_Å": {"N#1": "0.000 0.000 0.000", "O#2": "0.200 -0.430 1.264", "Hf#3": "-0.285 -1.423 -1.536", "Zr#4": "-0.639 1.508 1.352", "Zr#5": "2.155 -1.381 1.295"}, "largest_force_left_eV/Å": 0.003}, "electrons_in_r²SCAN": {"net_spin_μB": 1, "moments_in_the_atoms'_spheres_μB": {"N#1": 0.53, "O#2": 0.16}, "least_gap_within_one_spin_at_the_k_point_eV": 2.39, "energies_of_other_net_spins_above_it_unrelaxed_eV": {"3 μB": 4.31}}, "top_of_the_host's_phonon_bands_in_r²SCAN": "784 cm⁻¹, from the force constants of a perfect cell of 144 sites. Those lack the long-range field of the longest longitudinal optical waves, which may lie higher, or in a gap. Without that field a gap among the optical bands can also close, and a mode in it then isn't listed.", "local_modes": [{"r²SCAN_wavenumber_cm⁻¹": 1140, "degeneracy": 1, "lies": "45% above the host's phonon bands", "motion": "It mainly stretches O#2–N#1.", "shares_of_its_kinetic_energy": {"N#1": 0.57, "O#2": 0.42}, "moves_for_a_longest_of_1": {"N#1": "-0.11 0.07 -0.99", "O#2": "0.15 -0.28 0.74"}, "changes_of_bonds_with_those_moves": {"N#1–O#2": 1.77, "N#1–Hf#3": -0.7, "N#1–Zr#4": 0.56, "N#1–Zr#5": 0.57}, "isotopes_in_r²SCAN": [{"change": "¹⁵N in place of ¹⁴N at N#1", "wavenumber_cm⁻¹": 1118, "shift_cm⁻¹": -21.7}, {"change": "¹⁸O in place of ¹⁶O at O#2", "wavenumber_cm⁻¹": 1113, "shift_cm⁻¹": -26.5}], "by_method_cm⁻¹": {"r²SCAN": 1140, "HSE06": 1223, "PBEsol": 1141, "RPBE": 1113}, "methods'_range_as_%_of_their_mean": 9.5}], "light_atoms_in_r²SCAN": [{"atom": "N#1", "neighbours_Å": {"O#2": 1.35, "Hf#3": 2.113, "Zr#4": 2.123, "Zr#5": 2.868}, "principal_axes": [{"axis": "0.07 0.15 0.99", "force_constant_eV/Å²": 43.7, "own_wavenumber_cm⁻¹": 921, "quartiles_cm⁻¹": [660, 1140, 1140]}, {"axis": "-0.22 0.97 -0.13", "force_constant_eV/Å²": 19.4, "own_wavenumber_cm⁻¹": 614, "quartiles_cm⁻¹": [340, 670, 740]}, {"axis": "0.97 0.21 -0.10", "force_constant_eV/Å²": 5.94, "own_wavenumber_cm⁻¹": 340, "quartiles_cm⁻¹": [220, 310, 410]}]}], "bonds_by_method_Å": {"N#1–O#2": {"r²SCAN": 1.35, "HSE06": 1.331, "PBEsol": 1.345, "RPBE": 1.358}}, "host_crystal": {"primitive_cell_Å": ["0.0000 5.0511 0.0000", "-0.0077 0.0000 5.0781", "5.2654 0.0000 -0.0080"], "supercell_matrices": {"96 sites": [[0, 0, 2], [1, 2, 0], [-2, 0, 1]]}}, "run_times": ["r²SCAN relaxation, force constants and local modes, in VASP, in the small cell (97 atoms): 6,525 s on 16 vCPUs (AMD EPYC).", "HSE06 relaxation and displacements, in VASP, in the small cell (97 atoms): 11,406 s on 32 vCPUs (AMD EPYC).", "PBEsol relaxation and displacements, in VASP, in the small cell (97 atoms): 1,710 s on 16 vCPUs (AMD EPYC).", "RPBE relaxation and displacements, in VASP, in the small cell (97 atoms): 1,940 s on 16 vCPUs (Intel Xeon).", "r²SCAN single point at another spin, in VASP, in the small cell (97 atoms): 392 s on 16 vCPUs (AMD EPYC)."]}